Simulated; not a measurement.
{"series": "Competing phases: perovskite CaTiO₃ with 1 K for Ca in 8 formula units, made neutral, with its cations in a quasi-random order, stress-free", "what_changes": "what makes it neutral", "about": "These values are gathered from the members' own records, and the series may have further members that aren't given here. A pair of members is compared in the methods that have both. The methods disagree on it if two put it in opposite orders, each by more than any stated margin, and it's otherwise too close to tell if one is within that margin. Signs are counted likewise. A percentage is null where the mean size is within the margin. Agreement between methods doesn't show that they're right.", "quantities": [{"quantity": "its energy over the compounds into which it could split, in meV per formula unit", "methods_and_checks": ["DFT in VASP at 0 K, in small ordered cells, from structures that the learned potential PET-MAD proposed. Each functional has its own relaxations, but for HSE06, which is on the r²SCAN+rVV10 structures. For such cells it has no check against measurements. A doped cell is one arrangement in one shape of cell, either of which can decide the sign of a change."], "members": [{"member": "1 Nb for Ti", "r²SCAN+rVV10": 85.5, "PBEsol": 81.5, "LDA": 84.6, "HSE06": 81.9}, {"member": "1 Ta for Ti", "r²SCAN+rVV10": 84.7, "PBEsol": 82.5, "LDA": 88.4, "HSE06": 79.5}], "agreement": {"margin": 1.5, "all methods": {"on_each_member's_sign": {"agree": 2, "disagree": 0}, "on_each_pair's_order": {"agree": 0, "disagree": 1}}, "PBEsol against r²SCAN+rVV10": {"on_each_member's_sign": {"agree": 2, "disagree": 0}, "on_each_pair's_order": {"agree": 0, "disagree": 0, "too_close_to_tell": 1}, "mean_difference": -3.1, "mean_absolute_difference_as_percent_of_the_mean_size": 3.6, "mean_absolute_difference_in_changes_between_members_as_percent_of_their_mean_size": null}, "LDA against r²SCAN+rVV10": {"on_each_member's_sign": {"agree": 2, "disagree": 0}, "on_each_pair's_order": {"agree": 0, "disagree": 0, "too_close_to_tell": 1}, "mean_difference": 1.4, "mean_absolute_difference_as_percent_of_the_mean_size": 2.7, "mean_absolute_difference_in_changes_between_members_as_percent_of_their_mean_size": null}, "HSE06 against r²SCAN+rVV10": {"on_each_member's_sign": {"agree": 2, "disagree": 0}, "on_each_pair's_order": {"agree": 0, "disagree": 0, "too_close_to_tell": 1}, "mean_difference": -4.4, "mean_absolute_difference_as_percent_of_the_mean_size": 5.2, "mean_absolute_difference_in_changes_between_members_as_percent_of_their_mean_size": null}}}]}